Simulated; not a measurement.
{"property": "structure and energy of a dislocation's core", "host": "InP", "host_structure": "zinc-blende", "dislocation": "30° Shockley partial", "burgers_vector": "1/6⟨112⟩, 2.41 Å long", "line": "⟨110⟩", "glide_plane": "{111}", "form": "another bonding, which relaxed from the start 'shuffle set, without the glide set's core column'", "series": "The 30° Shockley partial by host and by form, and the dislocations of InP.", "cell": "A periodic cell of 284 atoms, 8.4 Å long along the line, has two straight dislocations of opposite sign, joined by a ribbon of intrinsic stacking fault. Each lies 19 Å from the nearest other, and the cell was strained to cancel its mean stress, except along the line. The two cores are chemically unlike, and can carry opposite charges, which shifts each one's electrostatic potential.", "method": "Plane-wave PAW DFT, at 0 K, with no vibrations or spin–orbit coupling. Every run has a cutoff of 330 eV (the middle of its fade, and below the program's default for many elements) and Gaussian smearing of 0.01 eV. r²SCAN relaxed the structures, at its own lattice. The values in HSE06 and a dielectric-dependent r²SCAN hybrid (10.3% exact exchange, which is 1/ε∞ in r²SCAN) are single points on those. Each supercell's energy follows the DFT code's search for lower electronic states, magnetic ones included. Forces are under 0.005 eV/Å on a 1×1×2 k-mesh that is shifted by a quarter step. The final energies and bands are on Γ-centred meshes, of 1×1×6 in r²SCAN, and 1×1×4 in HSE06 and the dielectric-dependent r²SCAN hybrid.", "search": "Classical potentials, fitted to other crystals of this sort or to this one, relaxed 693 starts from elasticity, some after heating. DFT relaxed 3 of their low or well-known forms. The learned potential PET-MAD then relaxed 320 random leaps from the lowest, and DFT relaxed 1 of its other forms. Only neutral, stoichiometric cells of this period were tried.", "definition": "Energies are for each Å of one dislocation, as the mean of the two. The excess is over the same atoms in the perfect crystal, and depends on this cell. The core's energy is that less the array's anisotropic elastic energy and the fault's, such that a lone dipole of width d along x has 2 E_core + 2 K ln(d/b) + γd. So it depends on the choice of b as the core's radius. The excess volume is the cell's over the crystal's for the same atoms, at the crystal's length along the line. It includes the change that would cancel the relaxation's leftover stress, by linear elasticity. Forms are compared by the core's energy, with r²SCAN's elastic and fault energies in every method.", "known_errors": "This kind of calculation missed its check against measurements. Only 4 of 11 HSE06 level depths were within a factor of 1.5 (median error 61%), and those of partials in CdTe, ZnSe and GaN, which charge each other in these cells, were 680–850% too deep. r²SCAN matched 9 of 11 imaged forms, no better than guessing, missing AlN's edge and GaN's mixed core. Two spacings in CdTe were 1% and 11% too wide. Energies and bond lengths are unchecked. For the lowest forms of 12 partials and Lomer dislocations, a cell with 1.8 times the atoms changed the core's energy by 0.005 eV/Å (2%) on average, and the array's HSE06 gap by 0.05 eV (5%). Split and metallic cores can change several times as much. In 19 random cases, twice as many leaps from another seed found a lower form twice, by up to 0.015 eV/Å (4%), and once missed the first search's, by 0.07 eV/Å (12%). In 58 tests of r²SCAN, PBEsol and RPBE on small cells, these settings gave forces within 0.5% of those at 600 eV with the default cores.", "excess_energy_eV_per_ang": {"r²SCAN": 0.664, "HSE06": 0.683, "dielectric-dependent r²SCAN hybrid": 0.691}, "agreement": "They span 0.027 eV/Å, or 4% of their mean size.", "in_r²SCAN": {"core_energy_eV_per_ang": 0.466, "elastic_energy_eV_per_ang": 0.182, "prefactor_K_eV_per_ang": 0.104, "fault_energy_mJ_per_m2": 20, "excess_volume_ang3_per_ang": 0.0, "crystal": {"lattice_ang": {"a": 5.907}, "stiffness_GPa": {"C11": 98, "C12": 53, "C44": 46}}}, "forms": {"energy_over_r²SCAN's_lowest_form_eV_per_ang": {"glide set, with its core atoms paired along the line": {"r²SCAN": 0.0, "HSE06": 0.0, "dielectric-dependent r²SCAN hybrid": 0.0}, "glide set, unreconstructed": {"r²SCAN": 0.071, "HSE06": 0.076, "dielectric-dependent r²SCAN hybrid": 0.075}, "another bonding, which relaxed from the start 'shuffle set, without the glide set's core column'": {"r²SCAN": 0.323, "HSE06": 0.338, "dielectric-dependent r²SCAN hybrid": 0.337}}, "agreement": "No method puts another form more than 0.005 eV/Å below r²SCAN's lowest.", "caution": "Some of these results are doubtful; see the notes after them.", "notes_on_the_results": {"caution": ["The forms' two cores ended from 20 to 24 Å apart along x. The elastic term makes up for that only roughly: one 60° core of Si differed by 0.06 eV/Å (18%) between 17 and 21 Å."]}}, "Kohn_Sham_levels": {"about": "In eV above the perfect crystal's valence edge, as the potential at the atoms farthest from the cores places it, and at the mesh's k-points. They include the shifts from the array's strain and its fault. Where has_gap is false, bands overlap or are partly filled. bands has up to four filled and four empty ones that reach into the gap (in a magnetic cell each is one spin's), each as its lowest and highest level, its filling, and at its end nearest mid-gap its shares within 2.3 bonds of the P core and the In core (where an even spread gives 0.11).", "r²SCAN": {"crystal's_gap": 1.03, "highest_filled_level": 0.3, "lowest_empty_level": 0.98, "has_gap": true}, "HSE06": {"crystal's_gap": 1.36, "highest_filled_level": 0.32, "lowest_empty_level": 1.32, "has_gap": true, "bands": [[0.1, 0.17, 1.0, 0.48, 0.04], [0.1, 0.32, 1.0, 0.72, 0.0]]}, "dielectric-dependent r²SCAN hybrid": {"crystal's_gap": 1.5, "highest_filled_level": 0.32, "lowest_empty_level": 1.41, "has_gap": true}}, "structure_in_r²SCAN": {"about": "z is along the line, and y normal to {111}. The atoms nearest to a core are given as element, x, y and z in Å from its middle, and Löwdin charge in e (less the cell's mean). Atoms count as bonded within 1.2 times the crystal's bond, and like ones that share no unlike neighbour within 1.22 times their covalent radii's sum and 1.4 bonds (1.5 if both lack a neighbour). A core is named after the element of most of its oddly bonded atoms.", "cell_ang": [[21.98, -20.28, 1.15], [21.22, 20.28, -1.28], [0.0, 0.0, 8.35]], "P core": {"period_ang": 4.18, "in_8.35_ang_of_line": {"rings_of_3_4_5_or_7_atoms": {"5": 4}, "atoms_without_their_four_usual_neighbours": {"P bonded to 3 In": 2, "P bonded to 3 In and 1 P": 4}}, "shortest_and_longest_bonds_ang": {"In–P": [2.49, 2.86], "P–P": [2.29, 2.29]}, "least_and_greatest_bond_angle_deg": [94, 144], "least_and_greatest_Voronoi_volume_percent_over_the_crystal's": [-8.6, 12.3], "electron's_potential_energy_around_it_over_the_far_atoms'_eV": 0.1, "atoms": ["P 1.12 1.24 1.35 -0.10", "P 1.12 1.24 5.53 -0.10", "P -1.30 -1.23 2.32 -0.40", "P -1.30 -1.23 6.50 -0.40", "In -0.26 2.07 7.67 0.33", "In -0.26 2.07 3.50 0.33", "P 2.33 -0.71 5.42 -0.13", "P 2.33 -0.71 1.25 -0.14", "In -2.66 -0.75 4.39 0.27", "In -2.66 -0.75 0.21 0.27", "P -2.75 1.81 8.16 -0.31", "P -2.75 1.81 3.98 -0.31", "In 3.84 -0.27 7.50 0.28", "In 3.84 -0.27 3.33 0.28", "In -1.41 -3.71 6.69 0.29", "In -1.41 -3.71 2.51 0.29", "In 2.11 -3.53 5.01 0.34", "In 2.11 -3.53 0.83 0.34", "In 3.10 2.92 5.48 0.29", "In 3.10 2.92 1.31 0.29", "P -0.17 -4.61 0.46 -0.31", "P -0.17 -4.61 4.64 -0.31", "In -3.93 2.70 6.08 0.31", "In -3.93 2.70 1.90 0.31", "P -0.34 4.83 3.59 -0.31", "P -0.34 4.83 7.77 -0.31", "P 4.31 2.20 3.39 -0.33", "P 4.31 2.20 7.57 -0.33"]}, "In core": {"period_ang": 4.18, "in_8.35_ang_of_line": {"rings_of_3_4_5_or_7_atoms": {"5": 4}, "atoms_without_their_four_usual_neighbours": {"In bonded to 1 In and 3 P": 4, "In bonded to 3 P": 2}}, "shortest_and_longest_bonds_ang": {"In–P": [2.52, 2.64], "In–In": [3.2, 3.2]}, "least_and_greatest_bond_angle_deg": [88, 151], "least_and_greatest_Voronoi_volume_percent_over_the_crystal's": [-3.4, 16.1], "electron's_potential_energy_around_it_over_the_far_atoms'_eV": -0.06, "atoms": ["In 1.35 0.59 4.24 0.26", "In 1.35 0.59 0.06 0.26", "In -2.12 0.43 0.81 0.19", "In -2.13 0.43 4.99 0.19", "In -0.56 -2.35 0.52 0.21", "In -0.56 -2.35 4.70 0.21", "P 2.67 -0.12 2.15 -0.29", "P 2.67 -0.12 6.33 -0.29", "P 0.54 -3.35 6.78 -0.29", "P 0.54 -3.35 2.60 -0.29", "P 1.40 3.15 3.76 -0.30", "P 1.40 3.15 7.93 -0.30", "P -3.54 -0.20 7.07 -0.30", "P -3.54 -0.20 2.89 -0.30", "P -2.13 3.03 1.25 -0.30", "P -2.13 3.03 5.43 -0.30", "In 2.96 -2.64 2.35 0.30", "In 2.96 -2.64 6.53 0.30", "In 0.20 4.06 1.61 0.30", "In 0.20 4.06 5.79 0.30", "P -2.83 -3.55 4.87 -0.30", "P -2.83 -3.55 0.69 -0.30", "In -3.99 -2.72 6.97 0.30", "In -3.99 -2.72 2.79 0.30"]}}, "run_times": ["r²SCAN relaxations of a clean dipole's atoms and cell, in the DFT code, 2 runs (284 to 288 atoms): 45 to 62 s each on one H200.", "r²SCAN single point of a clean dipole, with a search for lower electronic states, in the DFT code (284 atoms): 30 s on one H200.", "HSE06 single point of a clean dipole, with a search for lower electronic states, in the DFT code (284 atoms): 43 s on one H200.", "dielectric-dependent r²SCAN hybrid single point of a clean dipole, with a search for lower electronic states, in the DFT code (284 atoms): 61 s on one H200.", "r²SCAN relaxations of the stacking fault alone, in the DFT code (12 atoms): 93 s on 8 vCPUs (AMD EPYC).", "a search for other forms of the cores, with the learned potential PET-MAD, 2 runs (288 atoms): 535 to 786 s each on 16 vCPUs (AMD EPYC).", "r²SCAN single point of the perfect supercell, with a search for lower electronic states, in the DFT code (288 atoms): 24 s on one H200.", "HSE06 single point of the perfect supercell, with a search for lower electronic states, in the DFT code (288 atoms): 36 s on one H200.", "dielectric-dependent r²SCAN hybrid single point of the perfect supercell, with a search for lower electronic states, in the DFT code (288 atoms): 47 s on one H200."]}